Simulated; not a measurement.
{"formula": "Ta3WRu2", "space_group": "Imma", "property": "plasma frequency and Fermi velocity", "method": {"name": "r²SCAN", "program": "The DFT code and BoltzTraP2 26.3.1", "known_error": "In our tests on 28 metals, its plasma frequencies missed the measured ones by 13% in the median and were mostly too high, most of all in the magnets Fe and FeSn, at 1.7 and 2.6 times the measured."}, "notes": ["BoltzTraP2 interpolated the bands from 1178 irreducible k-points. The sums over the Fermi surface are at 300 K, without spin–orbit coupling. The plasma frequency is Drude's, unscreened. All electrons are taken to have one mean free path λ, which isn't calculated. Correlations that make electrons heavier are left out."], "structure": {"cell": {"a": 4.478, "b": 6.386, "c": 13.46}, "sites": [["Ta", "4a", 0, 0, 0], ["Ta", "8h", 0, 0.0026, 0.3325], ["W", "4e", 0, 0.25, 0.1645], ["Ru", "4e", 0, 0.25, 0.5036], ["Ru", "4e", 0, 0.25, 0.8334]], "relaxed_in": "r²SCAN", "starting_structure": "a guess, made by putting other elements into another crystal's structure, and relaxing or resizing it with learned potentials"}, "values": {"plasma_frequency_eV": 3.42, "rms_fermi_velocity_1e5_m_per_s": 3.5, "resistivity_times_mean_free_path_1e-16_ohm_m2": 17.2, "lowest_plasma_frequency_eV": 2.85, "highest_plasma_frequency_eV": 3.92, "resistivity_times_mean_free_path_along_best_axis_1e-16_ohm_m2": 12.5, "resistivity_times_mean_free_path_along_worst_axis_1e-16_ohm_m2": 23.8}, "ground_state": {"method": "r²SCAN", "program": "dft", "energy_above_hull_meV_per_atom": 9, "magnetic_order": "none"}, "notes_on_the_results": {"notes": ["The plasma frequency is 3.92 eV along b, 3.41 along c and 2.85 along a, with a root mean square of 3.42. On their own k-mesh, these sums have 0.59 states per eV and atom at the Fermi level.", "The resistivity times λ is 12.5 × 10⁻¹⁶ Ω m² along b, 19.0 along c and 23.8 along a, with a harmonic mean of 17.2."]}, "run_times": {"this_property": ["r²SCAN single point with band energies, 8 runs (12 atoms, 240 k-points): from 11 s (bands at 77 k-points) to 29 s (bands at 320 k-points) on 16 vCPUs (AMD EPYC), summing to 3.1 min.", "BoltzTraP2, band interpolation and Boltzmann transport, 4 runs (12 atoms, 10 bands): from 5 s (77 irreducible k-points) to 10 s (1,178 irreducible k-points) on 4 vCPUs (Intel Xeon), summing to 27 s.", "Together these used 51 vCPU-minutes."]}}